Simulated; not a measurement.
{"property": "the segregation of a surface solute to a step, and its effect on the step's energy", "crystal": "fcc Ir", "terrace": "(111)", "step": "the B step (close-packed, with a triangular microfacet)", "guest": "Sn", "series": ["Solutes at the B step (close-packed, with a triangular microfacet) on Ir(111), by the guest", "Sn as a solute at steps, by the surface and its step"], "method": "Plane-wave PAW DFT in VASP 6.6.1, in r²SCAN+rVV10, PBEsol and RPBE, with the datasets Sn_d and Ir (made for PBE), a cutoff of 400 eV and 0.3 eV of first-order Methfessel–Paxton smearing, from which the energies are extrapolated to none. In rVV10, b is 11.95. PBEsol relaxed the atoms, keeping their symmetry, until no force passed 0.016 eV/Å, with rough real-space projectors and 8 k-points in the whole zone. Each method's energy is a single point on that structure, stretched to the method's own bulk lattice, on 18 k-points in PBEsol and as dense a mesh in the others. The runs have no spin. There is no spin–orbit, zero-point or thermal term. No reconstruction was tried, though some real faces and edges have one. The slab is a (332) vicinal face of 81 atoms, about 5 layers thick with its lowest 39 atoms held, whose terraces are 12.5 Å wide. It has one guest in each 8.1 Å along the steps. All sites share that cell and k-mesh, and the single points have a dipole correction.", "definitions": "The guest took the place of one Ir atom in the top layer: in the terrace's middle, in the step's edge, or in its foot, which is the lower terrace's first bare row. It was also added against the step, where the next row would begin, and in each sort of hollow in the terrace's middle. Those slabs have one more Ir atom, which is counted at the bulk metal's energy, as if it came from a kink. Deeper sites, kinks and pairs of guests weren't tried, and any of them may lie lower. The binding is the lowest energy in the terrace's middle less the lowest at the step, so a positive one means that the guest gathers at steps. The ratio of occupancies is the Boltzmann factor of that alone, for dilute guests in equilibrium. The change in the step's energy is for moving one guest from the terraces to each 8.1 Å of step. Distances are PBEsol's, with the edge and the terrace's plane taken at the unrelaxed sites, and neighbours' coordinates are along the step, across it towards the lower terrace, and up from the terrace. A change in the work function is from the clean slab's, is converged only to about 0.04 eV, and is left out where a run's density hadn't settled enough for that.", "known_errors": "This method missed our check against 30 observations of whether a guest gathers at steps, which asked it to beat always guessing steps. The sign of r²SCAN+rVV10's binding was right in 27 of the 29 that it was run on, and PBEsol's and RPBE's in 28 of 30, exactly as many as by that guess. Every wrong sign was that of a binding within about 0.06 eV of zero, and r²SCAN+rVV10's for Fe in Pt compared unlike magnetic states. The test is weak: only two of the observed guests stay on terraces, several were seen as rows and not as single atoms, and it doesn't test the binding's size. Those counts are for our usual k-mesh. On a denser one, r²SCAN+rVV10's binding of S on Cu(100) goes from just under zero to 0.02 eV, which makes that sign wrong too. The cell's size is the largest numerical error that we found. In PBEsol tests of guests on Cu, Mo and Ru, terraces about 1.5 times as wide moved the binding by 0.01 to 0.12 eV, which is 5 to 40% of those over 0.1 eV. From five to seven layers, that of Cu in Mo ranged from 0.30 to 0.35 eV. From five to eight, that of In in Cu fell from 0.13 to 0.09 eV, though on a denser k-mesh only from 0.11 to 0.10. Denser meshes moved four guests' bindings by at most 0.02 eV (17%), but that of S on a thinner slab of Cu(100) from 0.03 to 0.06 eV. For 40 guests on Cu and Ag that we chose for their sensitivity to the mesh, one 1.4 times as dense each way as our usual one moved the bindings by a median of 0.03 eV and by at most 0.05 eV, and those over 0.1 eV by 4 to 30%. On Al, a mesh 1.7 times as dense each way as our usual one moved them by up to 0.05 eV, which took that of Ag from 0.25 to 0.20 eV (20%). Relaxing in each method moved those of In and O on Cu, which have no spin, by under 0.01 eV (5%). In r²SCAN+rVV10 it lowered that of Mo in Cu, whose moment differs between methods, by 0.03 eV (19%). Randomly moved starts found no lower site in four cases.", "binding_to_the_step_eV": {"r²SCAN+rVV10": 0.78, "PBEsol": 0.82, "RPBE": 0.56}, "agreement": "The methods agree on its sign, and their range is 36% of their mean.", "energies_relative_to_that_in_the_terrace_eV": {"in the edge": {"r²SCAN+rVV10": -0.84, "PBEsol": -0.87, "RPBE": -0.76}, "in the foot": {"r²SCAN+rVV10": 1.3, "PBEsol": 1.34, "RPBE": 1.21}, "added against the step": {"r²SCAN+rVV10": -0.75, "PBEsol": -0.79, "RPBE": -0.71}, "added on the terrace": {"r²SCAN+rVV10": -0.06, "PBEsol": -0.05, "RPBE": -0.2}}, "lowest_at_the_step": {"r²SCAN+rVV10": "in the edge", "PBEsol": "in the edge", "RPBE": "in the edge, or added against the step, within 0.05 eV"}, "check_of_the_k_mesh": "On the relaxations' mesh, which is about 1.5 times as coarse each way, PBEsol's binding changes by +15 meV (2%), and its energies relative to the terrace by up to 43 meV. The values' own mesh usually errs by much less.", "log10_of_the_ratio_of_the_best_step_site's_occupancy_to_the_best_terrace_site's": {"25 °C": {"r²SCAN+rVV10": 13.1, "PBEsol": 13.9, "RPBE": 9.4}, "200 °C": {"r²SCAN+rVV10": 8.3, "PBEsol": 8.7, "RPBE": 6.0}, "400 °C": {"r²SCAN+rVV10": 5.8, "PBEsol": 6.1, "RPBE": 4.2}}, "change_in_the_step's_energy_at_this_coverage_meV_per_ang": {"r²SCAN+rVV10": -95, "PBEsol": -101, "RPBE": -68}, "clean_step_energy_from_thicker_slabs_meV_per_ang": {"r²SCAN+rVV10": 237, "PBEsol": 239, "RPBE": 188}, "sites": [{"site": 1, "place": "in the terrace", "nearest_atoms": "6 Ir of the terrace at 2.80 to 2.81 Å and 3 Ir beneath the surface at 3.07 to 3.11 Å", "above_the_terrace's_plane_ang": 0.44, "energy_relative_to_that_in_the_terrace_eV": {"r²SCAN+rVV10": 0.0, "PBEsol": 0.0, "RPBE": 0.0}, "neighbours_from_the_guest_ang": ["Ir 1.38 2.38 -0.51", "Ir -1.38 2.38 -0.51", "Ir 1.38 -2.38 -0.50", "Ir -1.38 -2.38 -0.50", "Ir 2.77 -0.03 -0.50", "Ir -2.77 -0.03 -0.50", "Ir 1.34 0.75 -2.66", "Ir -1.34 0.75 -2.66", "Ir 0.00 -1.58 -2.67"]}, {"site": 2, "place": "in the edge", "nearest_atoms": "2 Ir of the edge at 2.79 Å, 2 Ir of the terrace at 2.83 Å, 2 Ir of the foot at 2.88 Å and 1 Ir beneath the surface at 2.92 Å", "beyond_the_edge_ang": 0.01, "above_the_edge_ang": 0.21, "energy_relative_to_that_in_the_terrace_eV": {"r²SCAN+rVV10": -0.84, "PBEsol": -0.87, "RPBE": -0.76}, "neighbours_from_the_guest_ang": ["Ir 2.77 -0.16 -0.30", "Ir -2.77 -0.16 -0.30", "Ir -1.39 -2.45 -0.29", "Ir 1.39 -2.45 -0.29", "Ir -1.36 0.80 -2.41", "Ir 1.36 0.80 -2.41", "Ir 0.00 -1.59 -2.44"]}, {"site": 3, "place": "in the foot", "nearest_atoms": "2 Ir of the edge at 2.64 Å, 2 Ir of the terrace at 2.65 Å, 2 Ir of the foot at 2.79 Å and 4 Ir beneath the surface at 2.98 to 2.99 Å", "beyond_the_edge_ang": 1.04, "above_the_edge_ang": -1.81, "energy_relative_to_that_in_the_terrace_eV": {"r²SCAN+rVV10": 1.3, "PBEsol": 1.34, "RPBE": 1.21}, "neighbours_from_the_guest_ang": ["Ir 1.40 -1.28 1.83", "Ir -1.40 -1.28 1.83", "Ir 1.40 2.21 -0.47", "Ir -1.40 2.21 -0.47", "Ir 2.76 -0.21 -0.33", "Ir -2.76 -0.21 -0.33", "Ir 1.36 0.49 -2.61", "Ir -1.36 0.49 -2.61", "Ir 1.36 -2.64 -0.42", "Ir -1.36 -2.64 -0.42", "Ir 0.00 -1.83 -2.59"]}, {"site": 4, "place": "added against the step", "nearest_atoms": "1 Ir of the foot at 2.74 Å, 2 Ir of the edge at 2.80 Å and 2 Ir of the terrace at 2.80 Å", "beyond_the_edge_ang": 2.3, "above_the_edge_ang": 0.06, "energy_relative_to_that_in_the_terrace_eV": {"r²SCAN+rVV10": -0.75, "PBEsol": -0.79, "RPBE": -0.71}, "neighbours_from_the_guest_ang": ["Ir 0.00 -1.52 -2.28", "Ir -1.38 -2.44 -0.15", "Ir 1.38 -2.44 -0.15", "Ir -1.37 0.86 -2.29", "Ir 1.37 0.86 -2.29"]}, {"site": 5, "place": "added on the terrace, in an hcp hollow", "nearest_atoms": "3 Ir of the terrace at 2.70 Å", "above_the_terrace's_plane_ang": 2.12, "energy_relative_to_that_in_the_terrace_eV": {"r²SCAN+rVV10": -0.06, "PBEsol": -0.05, "RPBE": -0.2}, "neighbours_from_the_guest_ang": ["Ir -1.41 -0.81 -2.15", "Ir 0.00 1.62 -2.16", "Ir 1.41 -0.81 -2.15"]}, {"site": 6, "place": "added on the terrace, in an fcc hollow", "nearest_atoms": "3 Ir of the terrace at 2.70 Å", "above_the_terrace's_plane_ang": 2.15, "energy_above_this_place's_lowest_in_the_relaxations_eV": {"PBEsol": 0.01}}], "clean_slab_in_PBEsol": {"work_function_eV": 5.41, "atom_of_the_terrace": {"neighbours_within_3.3_ang": 9, "filled_d_states'_centre_relative_to_the_Fermi_level_eV": -3.15}, "atom_of_the_foot": {"neighbours_within_3.3_ang": 11, "filled_d_states'_centre_relative_to_the_Fermi_level_eV": -3.54}, "atom_of_the_edge": {"neighbours_within_3.3_ang": 7, "filled_d_states'_centre_relative_to_the_Fermi_level_eV": -2.91}}, "bulk_lattices_ang": {"r²SCAN+rVV10": {"a": 3.848}, "PBEsol": {"a": 3.835}, "RPBE": {"a": 3.888}}, "run_times": ["r²SCAN+rVV10 fit of a bulk lattice, in VASP (1 atoms): 113 s on 16 vCPUs (AMD EPYC).", "PBEsol fit of a bulk lattice, in VASP (1 atoms): 34 s on 16 vCPUs (AMD EPYC).", "RPBE fit of a bulk lattice, in VASP (1 atoms): 33 s on 16 vCPUs (AMD EPYC).", "PBEsol relaxation of a slab, in VASP (27 atoms): 611 s on 16 vCPUs (AMD EPYC).", "PBEsol relaxation of a slab, in VASP, 6 runs (81 to 82 atoms): 643 to 1,531 s each on 32 vCPUs (AMD EPYC, Intel Xeon).", "PBEsol single point of a slab, in VASP, 7 runs (81 to 82 atoms): 886 to 1,291 s each on 32 vCPUs (AMD EPYC).", "r²SCAN+rVV10 single point of a slab, in VASP, 5 runs (81 to 82 atoms): 1,287 to 2,068 s each on 32 vCPUs (AMD EPYC, Intel Xeon).", "RPBE single point of a slab, in VASP, 5 runs (81 to 82 atoms): 913 to 1,272 s each on 32 vCPUs (AMD EPYC, Intel Xeon)."]}